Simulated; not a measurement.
{"series": "Pairs of an interstitial H with a defect on a site of O in α-Al2O3, at the charge 0", "what_changes": "the partner", "about": "These values are gathered from the members' own records, and the series may have further members that aren't given here. A pair of members is compared in the methods that have both. The methods disagree on it if two put it in opposite orders, each by more than any stated margin, and it's otherwise too close to tell if one is within that margin. Signs are counted likewise. A percentage is null where the mean size is within the margin. Agreement between methods doesn't show that they're right.", "quantities": [{"quantity": "the relaxation volume, in Å³", "methods_and_checks": ["Plane-wave PAW DFT, from supercells' stresses, with each method on its own lattice. Against measurements, and as a share of their mean size, HSE06 missed the volumes of 12 dopants in Si, Ge, GaAs and diamond by 20% on average, the pressure shifts of 16 levels in Si, Ge, GaAs and InP by 19%, and the traceless dipoles of 6 defects in Si and diamond by 26%, with every clear sign right. Most of those levels' shifts are largely the band's own. No other host was checked, and so no oxide or nitride."], "members": [{"member": "C on a site of O", "HSE06": 6.5, "DD-r²SCAN": 6.4, "r²SCAN": 6.5}, {"member": "Cl on a site of O", "HSE06": 16.3, "DD-r²SCAN": 16.1, "r²SCAN": 16.6}, {"member": "F on a site of O", "HSE06": 5.4, "DD-r²SCAN": 5.3, "r²SCAN": 5.5}, {"member": "N on a site of O", "HSE06": 3.5, "DD-r²SCAN": 3.5, "r²SCAN": 3.5, "HSEsol": 3.4}], "agreement": {"margin": 0.7, "all methods": {"on_each_member's_sign": {"agree": 4, "disagree": 0}, "on_each_pair's_order": {"agree": 6, "disagree": 0}}, "DD-r²SCAN against HSE06": {"on_each_member's_sign": {"agree": 4, "disagree": 0}, "on_each_pair's_order": {"agree": 6, "disagree": 0}, "mean_difference": -0.1, "mean_absolute_difference_as_percent_of_the_mean_size": 1.3, "mean_absolute_difference_in_changes_between_members_as_percent_of_their_mean_size": 1.5}, "r²SCAN against HSE06": {"on_each_member's_sign": {"agree": 4, "disagree": 0}, "on_each_pair's_order": {"agree": 6, "disagree": 0}, "mean_difference": 0.1, "mean_absolute_difference_as_percent_of_the_mean_size": 1.3, "mean_absolute_difference_in_changes_between_members_as_percent_of_their_mean_size": 2.5}}}]}